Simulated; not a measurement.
{"property": "nucleation of a metal on a surface: a small cluster, flat against heaped", "metal": "Pt", "atoms": 6, "substrate": "hydroxylated monoclinic HfO₂(-111), with 2.3 terminal OH and 2.3 bridging OH per nm²", "series": ["Pt clusters on hydroxylated monoclinic HfO₂(-111), with 2.3 terminal OH and 2.3 bridging OH per nm², by the number of atoms", "Clusters of 6 atoms on hydroxylated monoclinic HfO₂(-111), with 2.3 terminal OH and 2.3 bridging OH per nm², by the metal", "Clusters of 6 Pt atoms, by the substrate"], "slab": "The slab was cut from the bulk crystal, with 3 trilayers, of which the lowest is held. Water was split on it, at places that were sought with the learned potential PET-MAD and ranked in r²SCAN+rVV10. Its back has the same ending, which is held too. Its cell has 126 atoms. A terminal OH can lean over to bridge two Hf at almost no change of energy, so an adsorbate can move it. On the like face of ZrO₂ every OH is bridging.", "method": "Plane-wave PAW DFT, with a dipole correction, a 2×2 k-mesh and 0.03 eV of Gaussian smearing, from which the energies are extrapolated to none. r²SCAN+rVV10 (cutoff 570 eV) chose the structures. PBEsol (510 eV) and rev-vdW-DF2 (510 eV) relaxed those again wherever they give a value, with no wider search. All are on r²SCAN+rVV10's lattice. HSE06+D3(BJ) (510 eV) gives single points on r²SCAN+rVV10's structures. In the DFT code each final energy had a search for lower electronic states with collinear spins, which doesn't try every magnetic order. There is no spin–orbit, zero-point or thermal term, and no vibrations were calculated. The free atom is in each method's lowest state, which needn't be the real atom's.", "search": "The learned potentials PET-MAD-S v1.6.0 and PET-OMat-S v1.0.0 (with D3) and a third one relaxed 550 random, grown and altered starts, and any that split or came within 4.3 Å of its periodic image was dropped. r²SCAN+rVV10 at 450 eV on a 1×1 k-mesh shifted off Γ began to relax 26 of their low structures, and went on with 9, of which 3 had the full settings. A potential also chose some of the relaxations' steps, but every structure here ends on DFT's own forces (at most 0.06 eV/Å, or 0.08 in the other relaxed methods).", "definitions": "A cluster is heaped if an atom sits on top of others, or stands over 1.2 Å above one and clearly further from the slab, so an upright one counts. Any other is called flat, and can be tilted, puckered or even three-dimensional. Either may be a saddle. One under which a bond of the slab has parted counts apart, as reacted. Reactions, alloying and defects weren't searched for. But for their difference, the energies are of the lower of flat and heaped, and a positive binding is a gain.", "known_errors": "This method missed our own marks against measurements. In r²SCAN+rVV10, dimers' binding on metals had a median error of 47% (0.09 eV; always guessing the measured median gives 34%), too strong in 6 of 14, with the right sign in 10 of 11 changes over 0.1 eV. Lone atoms' binding, nearly all on metals, had a median error of 26% (0.53 eV; always guessing the measured median gives 15%), too strong in 21 of 26, with the right sign in 48 of 62 changes over 0.1 eV. Whether the flat cluster of six is the lower gave the observed wetting in 50 of 59 pairs, and wrongly said 'wets' in 9 and 'does not wet' in 0, while guessing that metals alone are wetted gets 50. No nitride, silica or passivated face was among these. A search of twice the effort from another seed, on 25 random pairs of this sort, ended over 0.1 eV lower for 8 of 129 structures and as much higher for 1 (by at most 1.2 eV, or 11% of that one's binding against free atoms). It found 6 forms that the first hadn't, and missed 3. With a denser mesh (and a metal one layer thicker) or a wider sheet, the binding per atom of 12 clusters of four against free atoms moved by at most 0.09 eV (2%). Heaped less flat moved by at most 0.11 eV (10% of its mean size), but for one case whose new search missed the lowest heap, by 2.0 eV.", "doubts": ["Some of these results are doubtful; see the notes after them."], "note": "Its flat form's atoms differ in height by 1.1 Å, so that form isn't a level layer.", "energies_eV": {"heaped less flat, for the whole cluster (positive if flat is lower)": {"r²SCAN+rVV10": -0.69, "rev-vdW-DF2": -0.62, "HSE06+D3(BJ)": -0.79}, "binding per atom, against lone adatoms": {"r²SCAN+rVV10": 0.5, "rev-vdW-DF2": 0.48, "HSE06+D3(BJ)": 0.4}, "binding of the last atom, against a lone adatom": {"r²SCAN+rVV10": 0.75, "rev-vdW-DF2": 0.68}, "energy per atom over the bulk metal": {"r²SCAN+rVV10": 1.73, "rev-vdW-DF2": 1.67}, "binding per atom, against free atoms": {"r²SCAN+rVV10": 4.38, "rev-vdW-DF2": 4.23, "HSE06+D3(BJ)": 3.92}, "binding against two clusters, of 4 and 2 atoms": {"r²SCAN+rVV10": 1.98, "rev-vdW-DF2": 2.07, "HSE06+D3(BJ)": 1.89}, "binding against two clusters, of 3 and 3 atoms": {"r²SCAN+rVV10": 1.78, "rev-vdW-DF2": 1.63}}, "agreement_on_the_sign": {"heaped less flat, for the whole cluster (positive if flat is lower)": "all 3 methods agree", "binding per atom, against lone adatoms": "all 3 methods agree"}, "changes_of_form": ["In PBEsol the heaped cluster reacted with the surface."], "reacted_over_the_lowest_intact_in_r²SCAN+rVV10_eV": -0.29, "structures_in_r²SCAN+rVV10": {"surface_cell_ang": [[11.87, 0.0], [-4.94, 11.03]], "flat": {"shape": "three-dimensional", "raised_atoms": 0, "distances_between_neighbours_ang": [2.46, 2.51, 2.52, 2.52, 2.52, 2.54, 2.56, 2.56, 2.59], "each_atom's_nearest_in_the_slab_ang": ["O 3.13, H 3.52", "O 2.08", "O 2.04", "O 2.11", "H 2.00", "O 2.19"], "heights_over_the_clean_slab's_highest_atom_but_H_ang": [1.76, 0.8, 0.75, 1.02, 1.83, 0.92], "largest_move_of_a_slab_atom_but_H_ang": 1.07, "bader_charge_e": -0.18, "atoms'_Hirshfeld_moments_muB": [0.4, 0.6, 0.1, 0.1, 0.7, 0.1], "moment_of_the_cell_muB": 2.0, "highest_filled_and_lowest_empty_level_on_the_mesh_from_the_vacuum_eV": [-5.02, -4.46], "binding_within_the_cluster_lifted_off_and_frozen_eV": 18.5, "binding_of_that_frozen_cluster_to_the_slab_eV": 7.07, "distance_to_its_periodic_image_ang": 6.9, "atoms_from_its_middle_ang": ["Pt -0.95 -0.41 0.58", "Pt -0.73 1.90 -0.38", "Pt -1.78 -2.62 -0.43", "Pt 1.37 0.39 -0.16", "Pt 1.39 2.78 0.65", "Pt 0.70 -2.04 -0.26"], "nearest_slab_atoms_ang": ["H 2.10 3.63 -1.01", "O -3.26 -3.90 -1.00", "O -2.39 2.91 -1.11", "O 3.26 0.24 -1.08", "O 1.77 -3.35 -1.64", "H 1.46 -4.22 -1.33", "H -3.18 2.39 -0.93", "H -3.33 -4.70 -0.47", "Hf -0.02 -2.32 -2.78", "O -0.24 3.21 -2.62", "H 3.93 -0.14 -0.52", "Hf 0.21 1.10 -2.97", "O -0.89 -4.35 -2.58", "O 2.36 4.21 -1.83", "O -1.03 -0.47 -2.54", "O 1.38 -0.80 -3.07", "Hf -2.94 -3.84 -3.10", "O 2.20 1.67 -3.13", "H -4.03 -0.19 -1.09"]}, "heaped": {"shape": "three-dimensional", "raised_atoms": 2, "distances_between_neighbours_ang": [2.43, 2.44, 2.46, 2.46, 2.48, 2.56, 2.59, 2.7], "each_atom's_nearest_in_the_slab_ang": ["O 2.13", "O 2.15, O 2.17", "O 2.28, H 2.58, Hf 2.62", "O 2.10, O 2.21", "H 2.87", "O 3.26"], "heights_over_the_clean_slab's_highest_atom_but_H_ang": [0.79, 0.52, 0.82, 0.53, 2.19, 1.83], "largest_move_of_a_slab_atom_but_H_ang": 1.13, "bader_charge_e": -0.22, "atoms'_Hirshfeld_moments_muB": [0.0, 0.0, 0.0, 0.0, 0.0, 0.0], "moment_of_the_cell_muB": 0.0, "highest_filled_and_lowest_empty_level_on_the_mesh_from_the_vacuum_eV": [-4.94, -4.26], "binding_within_the_cluster_lifted_off_and_frozen_eV": 18.54, "binding_of_that_frozen_cluster_to_the_slab_eV": 7.72, "distance_to_its_periodic_image_ang": 8.1, "atoms_from_its_middle_ang": ["Pt 2.01 1.46 -0.32", "Pt -0.14 2.67 -0.59", "Pt 1.21 -1.12 -0.30", "Pt -0.90 -2.54 -0.58", "Pt -1.96 -1.06 1.08", "Pt -0.21 0.59 0.72"], "nearest_slab_atoms_ang": ["O -2.53 -3.79 -1.01", "O 3.92 0.90 -1.06", "O -1.93 3.79 -0.98", "O 0.25 3.95 -2.31", "O -0.30 -3.72 -2.36", "O 2.30 -2.62 -1.62", "H 1.99 -3.41 -1.16", "Hf 0.56 -1.67 -2.77", "H -2.69 3.26 -0.74", "Hf 0.79 1.66 -2.90", "H -3.33 -3.74 -0.47", "H 4.59 0.52 -0.49", "H 2.57 4.05 -1.11", "H -3.23 0.57 -0.91", "Hf -2.40 -3.25 -3.01", "O 2.77 2.30 -3.14", "O -0.50 0.12 -2.49", "O 1.94 -0.16 -3.10", "Hf -1.76 4.13 -3.05", "O -1.29 2.21 -3.73"]}, "reacted": {"shape": "three-dimensional", "distances_between_neighbours_ang": [2.43, 2.48, 2.52, 2.53, 2.55, 2.55, 2.68, 2.72, 2.81, 2.85], "each_atom's_nearest_in_the_slab_ang": ["O 2.07", "O 2.06", "O 2.18", "O 2.05, O 2.12", "O 2.05", "O 4.05"], "heights_over_the_clean_slab's_highest_atom_but_H_ang": [0.67, 0.77, 0.15, 0.42, 0.91, 2.47], "slab_bonds_parted": {"H–O": 1}, "largest_move_of_a_slab_atom_but_H_ang": 0.47, "bader_charge_e": -0.38, "atoms'_Hirshfeld_moments_muB": [0.0, 0.0, 0.0, 0.0, 0.0, 0.0], "moment_of_the_cell_muB": 0.0, "highest_filled_and_lowest_empty_level_on_the_mesh_from_the_vacuum_eV": [-4.87, -3.75], "distance_to_its_periodic_image_ang": 7.2, "atoms_from_its_middle_ang": ["Pt -1.72 -1.56 -0.23", "Pt 0.94 -1.21 -0.13", "Pt 2.92 0.14 -0.75", "Pt -1.80 1.28 -0.47", "Pt 0.59 1.31 0.01", "Pt -0.92 0.03 1.57"], "nearest_slab_atoms_ang": ["O 1.03 2.60 -1.52", "O -1.63 1.44 -2.51", "O 1.77 -2.97 -0.82", "O -2.51 -2.44 -1.93", "O -3.87 1.28 -0.92", "O 3.90 1.65 -1.98", "H 2.63 -3.01 -0.39", "H -4.29 0.42 -0.75", "Hf 4.88 -0.38 -2.52", "Hf -1.14 -0.69 -2.73", "Hf 2.04 1.54 -3.08", "Hf 1.93 -1.86 -2.75", "H 1.82 3.86 -0.94", "O 3.20 -0.29 -3.74", "O 4.01 -2.36 -2.25", "O -0.05 -2.51 -2.81", "O 0.75 -0.05 -3.04", "Hf -0.66 3.37 -2.53", "Hf -3.75 1.79 -2.94", "H 0.87 -4.29 -1.04"]}}, "states_in_HSE06+D3(BJ)": {"flat": {"moment_of_the_cell_muB": 2.0, "highest_filled_and_lowest_empty_level_on_the_mesh_from_the_vacuum_eV": [-5.29, -3.96]}, "heaped": {"moment_of_the_cell_muB": 0.0, "highest_filled_and_lowest_empty_level_on_the_mesh_from_the_vacuum_eV": [-5.43, -3.83]}, "clean slab": {"band_edges_from_the_vacuum_on_a_2x2_mesh_through_Gamma_eV": [-7.74, -1.76]}, "D3's_part_of_heaped_less_flat_which_can_jump_with_coordination_eV": -0.06}, "lone_adatom": {"binding_against_the_free_atom_eV": {"r²SCAN+rVV10": 3.88, "PBEsol": 4.16, "rev-vdW-DF2": 3.75, "HSE06+D3(BJ)": 3.52}, "in_r²SCAN+rVV10": {"each_atom's_nearest_in_the_slab_ang": ["O 2.05, O 2.06"], "heights_over_the_clean_slab's_highest_atom_but_H_ang": [0.0], "largest_move_of_a_slab_atom_but_H_ang": 1.03, "bader_charge_e": -0.07, "atoms'_Hirshfeld_moments_muB": [0.0], "moment_of_the_cell_muB": 0.0, "highest_filled_and_lowest_empty_level_on_the_mesh_from_the_vacuum_eV": [-5.61, -2.11]}}, "free_atom's_unpaired_electrons": {"r²SCAN+rVV10": 2.0, "PBEsol": 2.0, "rev-vdW-DF2": 2.0, "HSE06+D3(BJ)": 2.0}, "bulk_metal_cohesive_energy_eV": {"r²SCAN+rVV10": 6.11, "PBEsol": 6.41, "rev-vdW-DF2": 5.9}, "clean_slab_in_r²SCAN+rVV10": {"band_edges_from_the_vacuum_on_a_2x2_mesh_through_Gamma_eV": [-7.01, -2.15]}, "other_runs": "Those of the lone adatom, the clean slab and the other references are in this pair's record of two atoms, and each smaller cluster's in its own.", "notes_on_the_results": {"doubts": ["With 2 and 6 Pt a reacted structure lies lower in r²SCAN+rVV10, so the intact ones that the energies use are only metastable.", "The program questioned the state or energy of the free atom in PBEsol (fractionally_occupied_shell) and the free atom in rev-vdW-DF2 (fractionally_occupied_shell)."]}, "run_times": ["relaxations with a learned potential, and not DFT, 5 runs (132 atoms): 1 to 41 s each on one shared H100.", "search for a cluster's structures on the learned potential PET-MAD-S v1.6.0 (132 atoms): 1,840 s on 8 vCPUs (AMD EPYC).", "search for a cluster's structures on the learned potential PET-OMat-S v1.0.0 (132 atoms): 1,290 s on 8 vCPUs (AMD EPYC).", "r²SCAN+rVV10 points of a first look at a cluster, in the DFT code, 10 runs (132 atoms): 249 to 2,136 s each on 8 vCPUs (AMD EPYC, AMD EPYC 9755, Intel Xeon).", "r²SCAN+rVV10 points of a first look at a cluster (first steps chosen on PET-MAD-S v1.6.0, corrected to them), in the DFT code, 6 runs (132 atoms): 342 to 681 s each on 8 vCPUs (AMD EPYC, AMD EPYC 9755, Intel Xeon).", "r²SCAN+rVV10 points of a first look at a cluster (first steps chosen on PET-OMat-S v1.0.0, corrected to them), in the DFT code, 10 runs (132 atoms): 190 to 885 s each on 8 vCPUs (AMD EPYC, AMD EPYC 9755, Intel Xeon).", "r²SCAN+rVV10 points that relax a cluster (first steps chosen on PET-OMat-S v1.0.0, corrected to them), in the DFT code, 6 runs (132 atoms): 204 to 1,491 s each on 8 vCPUs (AMD EPYC, Intel Xeon).", "r²SCAN+rVV10 points that relax a cluster, in the DFT code, 2 runs (132 atoms): 427 to 1,992 s each on 8 vCPUs (Intel Xeon).", "r²SCAN+rVV10 points that relax a cluster (first steps chosen on PET-MAD-S v1.6.0, corrected to them), in the DFT code (132 atoms): 203 s on 8 vCPUs (Intel Xeon).", "r²SCAN+rVV10 points that relax a cluster, with the search for lower states (first steps chosen on PET-OMat-S v1.0.0, corrected to them), in the DFT code (132 atoms): 2,052 s on 16 vCPUs (AMD EPYC).", "r²SCAN+rVV10 points that relax a cluster, with the search for lower states (first steps chosen on PET-MAD-S v1.6.0, corrected to them), in the DFT code (132 atoms): 1,553 s on 16 vCPUs (Intel Xeon).", "r²SCAN+rVV10 points that relax a cluster, with the search for lower states, in the DFT code (132 atoms): 1,549 s on 16 vCPUs (AMD EPYC).", "PBEsol points that relax a cluster, with the search for lower states (first steps chosen on PET-OMat-S v1.0.0, corrected to them), in the DFT code (132 atoms): 1,676 s on 16 vCPUs (Intel Xeon).", "rev-vdW-DF2 points that relax a cluster, with the search for lower states (first steps chosen on PET-OMat-S v1.0.0, corrected to them), in the DFT code (132 atoms): 1,194 s on 16 vCPUs (AMD EPYC).", "HSE06+D3(BJ) single point, with no result as it ran out of memory, 2 runs: 7,311 to 14,238 s each on 32 vCPUs (Intel Xeon).", "HSE06+D3(BJ) single point of a cluster on its slab, with the search for lower states, in the DFT code, 2 runs (132 atoms): 179 to 216 s each on one H100.", "r²SCAN+rVV10 single points of a cluster lifted off its slab, with the search for lower states, in the DFT code, 2 runs (6 atoms): 238 to 656 s each on 8 vCPUs (AMD EPYC, Intel Xeon).", "PBEsol points that relax a cluster, with the search for lower states (first steps chosen on PET-MAD-S v1.6.0, corrected to them), in the DFT code (132 atoms): 2,193 s on 16 vCPUs (Intel Xeon).", "rev-vdW-DF2 points that relax a cluster, with the search for lower states (first steps chosen on PET-MAD-S v1.6.0, corrected to them), in the DFT code (132 atoms): 1,483 s on 16 vCPUs (Intel Xeon)."]}